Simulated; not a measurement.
{"series": "Adsorption of H2S and the thiols, RSH, on Co(0001), with a full layer of H in fcc hollows", "what_changes": "the group R", "about": "These values are gathered from the members' own records, and the series may have further members that aren't given here. A pair of members is compared in the methods that have both. The methods disagree on it if two put it in opposite orders, each by more than any stated margin, and it's otherwise too close to tell if one is within that margin. Signs are counted likewise. A percentage is null where the mean size is within the margin. Agreement between methods doesn't show that they're right.", "quantities": [{"quantity": "adsorption energy, in eV", "methods_and_checks": ["Plane-wave PAW DFT, with one adsorbate in a periodic slab's cell. A learned potential proposed the poses, r²SCAN+rVV10 relaxed the best, and the other functionals took its lowest structure, which they relaxed again on metals and left as it was elsewhere, so another form may be lower in them. Each value is for the lowest structure found in which the adsorbate stays whole, counted from the clean slab and the free adsorbate, and is negative for binding. A member that reacted in every start, or in effect in its lowest structure, is missing. Reactions weren't searched for and no barrier was calculated, so a member with no remark on a lower product may be only metastable too. Members can also differ in their cell, as each one's coverage shows, and unlike surfaces in their slab's thickness and in how fully they're ended."], "members": [{"member": "H2S", "note": "1.2 per nm²; no bond to the surface; its class is unchecked against measurements", "r²SCAN+rVV10": -0.19, "rev-vdW-DF2": -0.17, "vdW-DF2": -0.18}, {"member": "MeSH", "note": "1.2 per nm²; no bond to the surface; its class is unchecked against measurements", "r²SCAN+rVV10": -0.31, "rev-vdW-DF2": -0.29, "vdW-DF2": -0.27}, {"member": "EtSH", "note": "1.2 per nm²; no bond to the surface; its class is unchecked against measurements", "r²SCAN+rVV10": -0.38, "rev-vdW-DF2": -0.35, "vdW-DF2": -0.33}, {"member": "BuSH", "note": "1.2 per nm²; no bond to the surface; its class is unchecked against measurements", "r²SCAN+rVV10": -0.58, "rev-vdW-DF2": -0.53, "vdW-DF2": -0.51}, {"member": "PhSH", "note": "1.2 per nm²; no bond to the surface; its class is unchecked against measurements", "r²SCAN+rVV10": -0.68, "rev-vdW-DF2": -0.61, "vdW-DF2": -0.56}], "agreement": {"margin": 0.05, "rev-vdW-DF2 against r²SCAN+rVV10": {"on_each_member's_sign": {"agree": 5, "disagree": 0}, "on_each_pair's_order": {"agree": 10, "disagree": 0}, "mean_difference": 0.038, "mean_absolute_difference_as_percent_of_the_mean_size": 8.9, "mean_absolute_difference_in_changes_between_members_as_percent_of_their_mean_size": 10.4}, "vdW-DF2 against r²SCAN+rVV10": {"on_each_member's_sign": {"agree": 5, "disagree": 0}, "on_each_pair's_order": {"agree": 9, "disagree": 0, "too_close_to_tell": 1}, "mean_difference": 0.058, "mean_absolute_difference_as_percent_of_the_mean_size": 13.6, "mean_absolute_difference_in_changes_between_members_as_percent_of_their_mean_size": 20.0}}}]}